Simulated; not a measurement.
{"series": "Ag clusters on TiN(111), with a full layer of F in the places of the next N", "what_changes": "the number of atoms", "about": "These values are gathered from the members' own records, and the series may have further members that aren't given here. A pair of members is compared in the methods that have both. The methods disagree on it if two put it in opposite orders, each by more than any stated margin, and it's otherwise too close to tell if one is within that margin. Signs are counted likewise. A percentage is null where the mean size is within the margin. Agreement between methods doesn't show that they're right.", "quantities": [{"quantity": "heaped less flat, for the whole cluster (positive if flat is lower), in eV", "methods_and_checks": ["Slab DFT in our DFT code, on the lowest flat and heaped clusters that a search with learned potentials and DFT found. Each semilocal method relaxed those, and any hybrid's or VASP's values are single points. A positive binding is a gain. One that breaks or much stretches a bond of the slab counts as reacted, and is used only where no other was found, or where most clusters react. A cluster is heaped if an atom sits on top of others, or stands over 1.2 Å above one and clearly further from the slab, so an upright one counts. Any other is called flat, and can be tilted, puckered or even three-dimensional. Either may be a saddle. This method missed our own marks against measurements. In r²SCAN+rVV10, dimers' binding on metals had a median error of 47% (0.09 eV; always guessing the measured median gives 34%), too strong in 6 of 14, with the right sign in 10 of 11 changes over 0.1 eV. Lone atoms' binding, nearly all on metals, had a median error of 26% (0.53 eV; always guessing the measured median gives 15%), too strong in 21 of 26, with the right sign in 48 of 62 changes over 0.1 eV. Whether the flat cluster of six is the lower gave the observed wetting in 50 of 59 pairs, and wrongly said 'wets' in 9 and 'does not wet' in 0, while guessing that metals alone are wetted gets 50. No nitride, silica or passivated face was among these. The search can miss a form's lowest cluster, and the slab, its mesh or a sheet's cell can be too small. A search of twice the effort from another seed, on 25 random pairs whose surface mostly stays intact, ended over 0.1 eV lower for 8 of 129 structures and as much higher for 1 (by at most 1.2 eV, or 11% of that one's binding against free atoms). It found 6 forms that the first hadn't, and missed 3. With a denser mesh (and a metal one layer thicker) or a wider sheet, the binding per atom of 12 clusters of four against free atoms moved by at most 0.09 eV (2%). Heaped less flat moved by at most 0.11 eV (10% of its mean size), but for one case whose new search missed the lowest heap, by 2.0 eV."], "members": [{"member": "2 atoms", "r²SCAN+rVV10": 0.01, "RPBE": 0.0, "PBEsol": -0.05}, {"member": "3 atoms", "r²SCAN+rVV10": -0.07, "RPBE": -0.09}, {"member": "4 atoms", "note": "Its flat form's atoms differ in height by 1.1 Å, so that form isn't a level layer. Its own record lists doubts.", "r²SCAN+rVV10": 0.0}, {"member": "5 atoms", "note": "Its own record lists doubts.", "r²SCAN+rVV10": 0.1, "RPBE": 0.02, "PBEsol": -0.03}, {"member": "6 atoms", "note": "Its own record lists doubts.", "r²SCAN+rVV10": 0.13, "RPBE": 0.28, "PBEsol": 0.15}], "agreement": {"margin": 0.05, "all methods": {"on_each_member's_sign": {"agree": 2, "disagree": 0, "too_close_to_tell": 2}, "on_each_pair's_order": {"agree": 4, "disagree": 0, "too_close_to_tell": 2}}, "RPBE against r²SCAN+rVV10": {"on_each_member's_sign": {"agree": 2, "disagree": 0, "too_close_to_tell": 2}, "on_each_pair's_order": {"agree": 4, "disagree": 0, "too_close_to_tell": 2}, "mean_difference": 0.01, "mean_absolute_difference_as_percent_of_the_mean_size": 83.9, "mean_absolute_difference_in_changes_between_members_as_percent_of_their_mean_size": 101.4}, "PBEsol against r²SCAN+rVV10": {"on_each_member's_sign": {"agree": 1, "disagree": 0, "too_close_to_tell": 2}, "on_each_pair's_order": {"agree": 1, "disagree": 0, "too_close_to_tell": 2}, "mean_difference": -0.0567, "mean_absolute_difference_as_percent_of_the_mean_size": 87.5, "mean_absolute_difference_in_changes_between_members_as_percent_of_their_mean_size": 125.0}}}, {"quantity": "binding of the last atom, against a lone adatom, in eV", "methods_and_checks": ["Slab DFT in our DFT code, on the lowest flat and heaped clusters that a search with learned potentials and DFT found. Each semilocal method relaxed those, and any hybrid's or VASP's values are single points. A positive binding is a gain. One that breaks or much stretches a bond of the slab counts as reacted, and is used only where no other was found, or where most clusters react. A cluster is heaped if an atom sits on top of others, or stands over 1.2 Å above one and clearly further from the slab, so an upright one counts. Any other is called flat, and can be tilted, puckered or even three-dimensional. Either may be a saddle. This method missed our own marks against measurements. In r²SCAN+rVV10, dimers' binding on metals had a median error of 47% (0.09 eV; always guessing the measured median gives 34%), too strong in 6 of 14, with the right sign in 10 of 11 changes over 0.1 eV. Lone atoms' binding, nearly all on metals, had a median error of 26% (0.53 eV; always guessing the measured median gives 15%), too strong in 21 of 26, with the right sign in 48 of 62 changes over 0.1 eV. Whether the flat cluster of six is the lower gave the observed wetting in 50 of 59 pairs, and wrongly said 'wets' in 9 and 'does not wet' in 0, while guessing that metals alone are wetted gets 50. No nitride, silica or passivated face was among these. The search can miss a form's lowest cluster, and the slab, its mesh or a sheet's cell can be too small. A search of twice the effort from another seed, on 25 random pairs whose surface mostly stays intact, ended over 0.1 eV lower for 8 of 129 structures and as much higher for 1 (by at most 1.2 eV, or 11% of that one's binding against free atoms). It found 6 forms that the first hadn't, and missed 3. With a denser mesh (and a metal one layer thicker) or a wider sheet, the binding per atom of 12 clusters of four against free atoms moved by at most 0.09 eV (2%). Heaped less flat moved by at most 0.11 eV (10% of its mean size), but for one case whose new search missed the lowest heap, by 2.0 eV."], "members": [{"member": "2 atoms", "r²SCAN+rVV10": 1.72, "RPBE": 1.56, "PBEsol": 1.97}, {"member": "3 atoms", "r²SCAN+rVV10": 1.35, "RPBE": 0.81, "PBEsol": 1.36}, {"member": "4 atoms", "note": "Its flat form's atoms differ in height by 1.1 Å, so that form isn't a level layer. Its own record lists doubts.", "r²SCAN+rVV10": 1.82, "RPBE": 1.53, "PBEsol": 2.04}, {"member": "5 atoms", "note": "Its own record lists doubts.", "r²SCAN+rVV10": 1.85, "RPBE": 1.4, "PBEsol": 1.86}, {"member": "6 atoms", "note": "Its own record lists doubts.", "r²SCAN+rVV10": 2.41, "RPBE": 1.97, "PBEsol": 2.52}], "agreement": {"margin": 0.05, "all methods": {"on_each_member's_sign": {"agree": 5, "disagree": 0}, "on_each_pair's_order": {"agree": 7, "disagree": 1, "too_close_to_tell": 2}}, "RPBE against r²SCAN+rVV10": {"on_each_member's_sign": {"agree": 5, "disagree": 0}, "on_each_pair's_order": {"agree": 7, "disagree": 1, "too_close_to_tell": 2}, "mean_difference": -0.376, "mean_absolute_difference_as_percent_of_the_mean_size": 20.5, "mean_absolute_difference_in_changes_between_members_as_percent_of_their_mean_size": 40.9}, "PBEsol against r²SCAN+rVV10": {"on_each_member's_sign": {"agree": 5, "disagree": 0}, "on_each_pair's_order": {"agree": 8, "disagree": 1, "too_close_to_tell": 1}, "mean_difference": 0.12, "mean_absolute_difference_as_percent_of_the_mean_size": 6.6, "mean_absolute_difference_in_changes_between_members_as_percent_of_their_mean_size": 30.7}}}, {"quantity": "energy per atom over the bulk metal, in eV", "methods_and_checks": ["Slab DFT in our DFT code, on the lowest flat and heaped clusters that a search with learned potentials and DFT found. Each semilocal method relaxed those, and any hybrid's or VASP's values are single points. A positive binding is a gain. One that breaks or much stretches a bond of the slab counts as reacted, and is used only where no other was found, or where most clusters react. A cluster is heaped if an atom sits on top of others, or stands over 1.2 Å above one and clearly further from the slab, so an upright one counts. Any other is called flat, and can be tilted, puckered or even three-dimensional. Either may be a saddle. This method missed our own marks against measurements. In r²SCAN+rVV10, dimers' binding on metals had a median error of 47% (0.09 eV; always guessing the measured median gives 34%), too strong in 6 of 14, with the right sign in 10 of 11 changes over 0.1 eV. Lone atoms' binding, nearly all on metals, had a median error of 26% (0.53 eV; always guessing the measured median gives 15%), too strong in 21 of 26, with the right sign in 48 of 62 changes over 0.1 eV. Whether the flat cluster of six is the lower gave the observed wetting in 50 of 59 pairs, and wrongly said 'wets' in 9 and 'does not wet' in 0, while guessing that metals alone are wetted gets 50. No nitride, silica or passivated face was among these. The search can miss a form's lowest cluster, and the slab, its mesh or a sheet's cell can be too small. A search of twice the effort from another seed, on 25 random pairs whose surface mostly stays intact, ended over 0.1 eV lower for 8 of 129 structures and as much higher for 1 (by at most 1.2 eV, or 11% of that one's binding against free atoms). It found 6 forms that the first hadn't, and missed 3. With a denser mesh (and a metal one layer thicker) or a wider sheet, the binding per atom of 12 clusters of four against free atoms moved by at most 0.09 eV (2%). Heaped less flat moved by at most 0.11 eV (10% of its mean size), but for one case whose new search missed the lowest heap, by 2.0 eV."], "members": [{"member": "2 atoms", "r²SCAN+rVV10": 2.1, "RPBE": 1.22, "PBEsol": 2.06}, {"member": "3 atoms", "r²SCAN+rVV10": 1.94, "RPBE": 1.21, "PBEsol": 1.93}, {"member": "4 atoms", "note": "Its flat form's atoms differ in height by 1.1 Å, so that form isn't a level layer. Its own record lists doubts.", "r²SCAN+rVV10": 1.74, "RPBE": 1.02, "PBEsol": 1.7}, {"member": "5 atoms", "note": "Its own record lists doubts.", "r²SCAN+rVV10": 1.61, "RPBE": 0.94, "PBEsol": 1.6}, {"member": "6 atoms", "note": "Its own record lists doubts.", "r²SCAN+rVV10": 1.43, "RPBE": 0.79, "PBEsol": 1.42}], "agreement": {"margin": 0.04, "all methods": {"on_each_member's_sign": {"agree": 5, "disagree": 0}, "on_each_pair's_order": {"agree": 9, "disagree": 0, "too_close_to_tell": 1}}, "RPBE against r²SCAN+rVV10": {"on_each_member's_sign": {"agree": 5, "disagree": 0}, "on_each_pair's_order": {"agree": 9, "disagree": 0, "too_close_to_tell": 1}, "mean_difference": -0.728, "mean_absolute_difference_as_percent_of_the_mean_size": 41.3, "mean_absolute_difference_in_changes_between_members_as_percent_of_their_mean_size": 32.3}, "PBEsol against r²SCAN+rVV10": {"on_each_member's_sign": {"agree": 5, "disagree": 0}, "on_each_pair's_order": {"agree": 10, "disagree": 0}, "mean_difference": -0.022, "mean_absolute_difference_as_percent_of_the_mean_size": 1.2, "mean_absolute_difference_in_changes_between_members_as_percent_of_their_mean_size": 5.4}}}]}